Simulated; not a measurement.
{"material": "Fm-3m KH(100) on P4₂/mnm TiO₂(100)", "family": "junctions of semiconductors and insulators", "design": {"substrate": "TiO2", "film": "KH", "fit": 1}, "method": "One abrupt interface between two stoichiometric slabs in vacuum, at 0 K, with the film strained to the substrate. Indices are on the axes of each space group's standard setting. Each crystal was relaxed beforehand in r²SCAN+rVV10 in VASP. The learned potential PET-MAD ranked its faces and endings, and with D3 chose the arrangement, and but for magnetic metals and some other magnets set the film's thinning and inner displacements and each slab's far face, which DFT holds as they are. r²SCAN+rVV10 in our DFT code (PAW, 480 eV, dipole correction) relaxed up to 6 Å on each side of the interface, and the same atoms of each slab alone, for up to three pairs of endings. The values are those of the pair with the highest work of separation less the cost of its two cuts, which is the potential's less what the bare slabs gain in DFT. Band edges are those of the unstrained bulk crystals in HSE06, plus any spin–orbit shift from r²SCAN in VASP, lined up by the atoms' potentials in each slab's middle, and followed to the interface along any field there.", "check_against_measurements": {"summary": "The valence offsets were compared with published measurements on 103 pairs, whatever face was measured, and the conduction offsets on 40, many of them derived from measured gaps. They were 0.91 and 0.93 eV off (root mean square). Half of the valence offsets were within 0.38 eV, but 19 missed by over 1 eV, and the worst by 3.9 eV. Sorted afterwards, those with a face that is said to be made neutral by a partly filled plane, or with a warning of a field, did no better than predicting no change, and those with a gap of over 6 eV were about 1.2 eV off. The work and the dipole are unchecked. About a fifth of the library was added after this comparison: most of its magnets, ordered alloys and semimetals, every crystal of over 24 atoms, and those with Pr, Nd or a noble gas.", "properties": {"valence offset": {"bar": "missed, with a mean error in a change of 0.92 eV, against a bar of 0.35 and 1.76 for predicting no change", "least_change_taken_as_resolved": "0.95 eV"}, "conduction offset": {"bar": "missed, with a mean error in a change of 0.70 eV, against a bar of 0.35 and 1.42 for predicting no change", "least_change_taken_as_resolved": "0.95 eV"}}}, "known_limit": "Our DFT code often warns that a k-mesh, which is shifted off Γ, lacks the crystal's symmetry. For 107 bulk crystals with that warning, the HSE06 gaps were within 0.1 eV of VASP's. Its effect on the slabs is untested.", "warnings": ["Nothing tests how far the two crystals would react in time, or whether this interface could be grown. Other faces, endings or oxygen contents can give very different values."], "caution": "Some of these results are doubtful; see the notes after them.", "substrate": {"formula": "TiO2", "space_group": "P4_2/mnm", "lattice_lengths_A": [4.587, 4.587, 2.957], "face": "(100)", "cells_in_the_ending": 1, "outer_planes_before_relaxing": "O, Ti at 0.9 Å, O at 1.8 Å, O at 2.3 Å", "on_the_relaxed_bare_face": "each element's outermost atom lies at a depth of 0.0 Å for O and 1.0 Å for Ti", "hse06_gap_eV": 3.37, "r2scan_rvv10_gap_without_spin_orbit_coupling_eV": 2.21, "spin_orbit_coupling_included": false, "bare_ionisation_energy_eV": 8.38, "bare_electron_affinity_eV": 5.0}, "film": {"formula": "KH", "space_group": "Fm-3m", "lattice_lengths_A": [5.623, 5.623, 5.623], "face": "(100)", "cells_in_the_ending": 1, "outer_planes_before_relaxing": "KH, KH at 2.8 Å", "on_the_relaxed_bare_face": "each element's outermost atom lies at a depth of 0.0 Å for K and 0.0 Å for H", "note": "The lattice lengths are the unstrained crystal's, and the bare levels the strained film's.", "hse06_gap_eV": 4.51, "r2scan_rvv10_gap_without_spin_orbit_coupling_eV": 3.82, "spin_orbit_coupling_included": false, "bare_ionisation_energy_eV": 4.54, "bare_electron_affinity_eV": 0.03}, "fit": "5 cells of KH(100) on 6 of TiO₂(100), with [031] along [001], in 81.4 Å² and 214 atoms; the film is strained by +3.2% and −0.2% in the plane and −0.1% along its normal", "values": {"valence_offset_eV": 2.43, "conduction_offset_eV": 3.56, "work_of_separation_J_per_m2": 0.25, "shortest_distance_across_A": 2.78, "interface_dipole_eV": -1.42, "alignment": "staggered (type II), with the lower conduction edge in TiO₂ and the higher valence edge in KH"}, "standard_errors": {}, "definitions": {"valence_offset_eV": "The film's valence edge less the substrate's.", "conduction_offset_eV": "The film's conduction edge less the substrate's.", "work_of_separation_J_per_m2": "The energy to part the interface into two relaxed slabs, with the film still strained.", "shortest_distance_across_A": "The shortest distance between an atom of the substrate and one of the film.", "interface_dipole_eV": "How far joining raises the film's levels against the substrate's, from where a common vacuum level puts them."}, "search": ["the learned potential PET-MAD, with D3's dispersion, relaxed 32 placings, and has a work of separation of 0.54 J/m² for this one", "TiO₂ ends, before relaxing and in one cell of its face, in O, Ti at 0.9 Å, O at 1.8 Å, O at 2.3 Å", "KH ends, before relaxing and in one cell of its face, in KH, KH at 2.8 Å"], "other_endings": [], "bonding": "shortest distance across 2.78 Å (K–O, the film's atom first); contacts within 1.17 times their covalent radii and 0.7 Å of both atoms' shortest: K–O 6.1 per nm² at 2.78–3.09 Å, K–Ti 1.2 per nm² at 4.13 Å", "structure": {"cell_A": [[8.872, 0.0, 0.0], [0.0, 9.175, 0.0], [0.0, 0.0, 51.2]], "symbols": "O Ti O O Ti O O Ti O O Ti O O Ti O O Ti O O Ti O O Ti O O Ti O O Ti O O Ti O O Ti O O Ti O O Ti O O Ti O O Ti O O Ti O O Ti O O Ti O O Ti O O Ti O O Ti O O Ti O O Ti O O Ti O O Ti O O Ti O O Ti O O Ti O O Ti O O Ti O O Ti O O Ti O O Ti O O Ti O O Ti O O Ti O O Ti O O Ti O O Ti O O Ti O O Ti O O Ti O O Ti O O Ti O O Ti O O Ti O O Ti O K H K H K H K H K H K H K H K H K H K H K H K H K H K H K H K H K H K H K H K H K H K H K H K H K H K H K H K H K H K H K H K H K H K H K H", "substrate_atoms": 144, "positions_from_the_learned_potential_A": [[8.87, 1.71, 6.75], [1.48, 2.21, 7.72], [0.0, 3.41, 8.51], [1.48, 1.0, 9.09], [8.86, 9.14, 9.97], [1.48, 3.74, 10.86], [0.0, 1.45, 11.38], [1.48, 2.29, 12.28], [0.0, 3.19, 13.18], [1.48, 0.9, 13.68], [0.0, 0.0, 14.57], [1.48, 3.69, 15.47], [0.0, 1.4, 15.97], [1.48, 2.29, 16.87], [0.0, 3.19, 17.77], [1.48, 0.9, 18.26], [0.0, 0.0, 19.16], [1.48, 3.76, 20.11], [0.0, 1.46, 20.6], [1.49, 2.29, 21.45], [8.87, 3.3, 22.39], [1.47, 1.13, 22.92], [0.0, 9.13, 23.69], [1.48, 4.13, 24.78], [8.87, 6.3, 6.75], [1.48, 6.8, 7.72], [0.0, 8.0, 8.51], [1.48, 5.59, 9.09], [8.86, 4.55, 9.97], [1.48, 8.33, 10.86], [0.0, 6.04, 11.38], [1.48, 6.88, 12.28], [0.0, 7.78, 13.18], [1.48, 5.49, 13.68], [0.0, 4.59, 14.57], [1.48, 8.28, 15.47], [0.0, 5.98, 15.97], [1.48, 6.88, 16.87], [0.0, 7.78, 17.77], [1.48, 5.49, 18.26], [0.0, 4.59, 19.16], [1.48, 8.34, 20.1], [8.86, 6.05, 20.59], [1.48, 6.86, 21.45], [0.01, 7.89, 22.38], [1.48, 5.7, 22.93], [8.87, 4.53, 23.71], [1.47, 8.71, 24.75], [2.96, 1.71, 6.75], [4.43, 2.21, 7.72], [2.96, 3.41, 8.51], [4.44, 1.0, 9.09], [2.95, 9.14, 9.97], [4.44, 3.74, 10.86], [2.96, 1.45, 11.38], [4.44, 2.29, 12.28], [2.96, 3.19, 13.18], [4.44, 0.9, 13.68], [2.96, 0.0, 14.57], [4.44, 3.69, 15.47], [2.96, 1.4, 15.97], [4.44, 2.29, 16.87], [2.96, 3.19, 17.77], [4.44, 0.9, 18.26], [2.96, 0.0, 19.16], [4.43, 3.75, 20.11], [2.96, 1.46, 20.6], [4.44, 2.29, 21.47], [2.95, 3.3, 22.4], [4.43, 1.13, 22.97], [2.95, 9.11, 23.69], [4.47, 4.05, 24.74], [2.96, 6.3, 6.75], [4.43, 6.8, 7.72], [2.96, 8.0, 8.51], [4.44, 5.59, 9.09], [2.95, 4.55, 9.97], [4.44, 8.33, 10.86], [2.96, 6.04, 11.38], [4.44, 6.88, 12.28], [2.96, 7.78, 13.18], [4.44, 5.49, 13.68], [2.96, 4.59, 14.57], [4.44, 8.28, 15.47], [2.96, 5.98, 15.97], [4.44, 6.88, 16.87], [2.96, 7.78, 17.77], [4.44, 5.49, 18.26], [2.96, 4.59, 19.16], [4.44, 8.34, 20.11], [2.96, 6.04, 20.6], [4.44, 6.87, 21.46], [2.95, 7.89, 22.37], [4.42, 5.72, 22.96], [2.97, 4.53, 23.73], [4.41, 8.6, 24.72], [5.91, 1.71, 6.75], [7.39, 2.21, 7.72], [5.92, 3.41, 8.51], [7.39, 1.0, 9.09], [5.91, 9.14, 9.97], [7.39, 3.74, 10.86], [5.92, 1.45, 11.38], [7.39, 2.29, 12.28], [5.91, 3.19, 13.18], [7.39, 0.9, 13.68], [5.91, 0.0, 14.57], [7.39, 3.69, 15.47], [5.91, 1.4, 15.97], [7.39, 2.29, 16.87], [5.91, 3.19, 17.77], [7.39, 0.9, 18.26], [5.91, 0.0, 19.16], [7.39, 3.75, 20.1], [5.91, 1.45, 20.6], [7.4, 2.28, 21.46], [5.92, 3.31, 22.38], [7.38, 1.13, 22.94], [5.9, 9.11, 23.73], [7.39, 4.08, 24.75], [5.91, 6.3, 6.75], [7.39, 6.8, 7.72], [5.92, 8.0, 8.51], [7.39, 5.59, 9.09], [5.91, 4.55, 9.97], [7.39, 8.33, 10.86], [5.92, 6.04, 11.38], [7.39, 6.88, 12.28], [5.91, 7.78, 13.18], [7.39, 5.49, 13.68], [5.91, 4.59, 14.57], [7.39, 8.28, 15.47], [5.91, 5.98, 15.97], [7.39, 6.88, 16.87], [5.91, 7.78, 17.77], [7.39, 5.49, 18.26], [5.91, 4.59, 19.16], [7.39, 8.34, 20.1], [5.91, 6.04, 20.61], [7.39, 6.88, 21.46], [5.92, 7.89, 22.39], [7.41, 5.72, 22.94], [5.92, 4.55, 23.69], [7.4, 8.67, 24.75], [4.4, 7.15, 44.45], [5.28, 0.73, 44.41], [5.3, 0.74, 41.64], [7.95, 8.99, 41.65], [6.18, 3.48, 38.84], [5.29, 0.73, 38.84], [5.29, 0.73, 36.03], [2.63, 1.65, 36.03], [6.18, 3.48, 33.23], [5.29, 0.73, 33.23], [5.28, 0.74, 30.29], [6.16, 3.47, 30.57], [6.14, 3.47, 27.24], [5.27, 0.78, 27.68], [6.17, 3.48, 44.45], [7.06, 6.23, 44.41], [7.07, 6.24, 41.64], [0.85, 5.32, 41.65], [7.95, 8.99, 38.84], [7.06, 6.23, 38.84], [7.06, 6.23, 36.03], [4.4, 7.15, 36.03], [7.95, 8.99, 33.23], [7.06, 6.23, 33.23], [7.04, 6.19, 30.29], [7.94, 8.95, 30.54], [7.99, 8.9, 27.44], [7.03, 6.2, 27.69], [0.85, 5.32, 44.45], [1.73, 8.07, 44.41], [1.75, 8.08, 41.64], [4.4, 7.15, 41.65], [2.63, 1.65, 38.84], [1.74, 8.07, 38.84], [1.74, 8.07, 36.03], [7.95, 8.99, 36.03], [2.63, 1.65, 33.23], [1.74, 8.07, 33.23], [1.76, 8.06, 30.37], [2.61, 1.66, 30.53], [2.59, 1.72, 27.37], [1.77, 8.04, 27.83], [2.63, 1.65, 44.45], [3.51, 4.4, 44.41], [3.52, 4.41, 41.64], [6.17, 3.48, 41.65], [4.4, 7.15, 38.84], [3.51, 4.4, 38.84], [3.51, 4.4, 36.03], [0.85, 5.32, 36.03], [4.4, 7.15, 33.23], [3.51, 4.4, 33.23], [3.52, 4.42, 30.34], [4.41, 7.17, 30.57], [4.38, 7.21, 27.24], [3.47, 4.43, 27.78], [7.95, 8.99, 44.45], [8.83, 2.56, 44.41], [8.85, 2.57, 41.64], [2.63, 1.65, 41.65], [0.85, 5.32, 38.84], [8.84, 2.56, 38.84], [8.84, 2.56, 36.03], [6.18, 3.48, 36.03], [0.85, 5.32, 33.23], [8.84, 2.56, 33.23], [8.82, 2.54, 30.34], [0.83, 5.29, 30.55], [0.83, 5.23, 27.44], [8.83, 2.53, 27.78]], "relaxed_positions_A": [[8.87, 1.71, 6.75], [1.48, 2.21, 7.72], [0.0, 3.41, 8.51], [1.48, 1.0, 9.09], [8.86, 9.14, 9.97], [1.48, 3.74, 10.86], [0.0, 1.45, 11.38], [1.48, 2.29, 12.28], [0.0, 3.19, 13.18], [1.48, 0.9, 13.68], [0.0, 0.0, 14.57], [1.48, 3.69, 15.47], [0.0, 1.4, 15.97], [1.48, 2.29, 16.87], [0.0, 3.19, 17.77], [1.48, 0.9, 18.26], [0.0, 0.0, 19.16], [1.48, 3.74, 20.08], [0.0, 1.44, 20.58], [1.48, 2.28, 21.46], [8.87, 3.3, 22.37], [1.48, 1.11, 22.92], [0.0, 9.13, 23.7], [1.48, 4.1, 24.77], [8.87, 6.3, 6.75], [1.48, 6.8, 7.72], [0.0, 8.0, 8.51], [1.48, 5.59, 9.09], [8.86, 4.55, 9.97], [1.48, 8.33, 10.86], [0.0, 6.04, 11.38], [1.48, 6.88, 12.28], [0.0, 7.78, 13.18], [1.48, 5.49, 13.68], [0.0, 4.59, 14.57], [1.48, 8.28, 15.47], [0.0, 5.98, 15.97], [1.48, 6.88, 16.87], [0.0, 7.78, 17.77], [1.48, 5.49, 18.26], [0.0, 4.59, 19.16], [1.48, 8.32, 20.07], [8.86, 6.03, 20.59], [1.48, 6.85, 21.47], [0.0, 7.89, 22.37], [1.48, 5.68, 22.92], [8.87, 4.52, 23.71], [1.47, 8.68, 24.73], [2.96, 1.71, 6.75], [4.43, 2.21, 7.72], [2.96, 3.41, 8.51], [4.44, 1.0, 9.09], [2.95, 9.14, 9.97], [4.44, 3.74, 10.86], [2.96, 1.45, 11.38], [4.44, 2.29, 12.28], [2.96, 3.19, 13.18], [4.44, 0.9, 13.68], [2.96, 0.0, 14.57], [4.44, 3.69, 15.47], [2.96, 1.4, 15.97], [4.44, 2.29, 16.87], [2.96, 3.19, 17.77], [4.44, 0.9, 18.26], [2.96, 0.0, 19.16], [4.43, 3.73, 20.08], [2.97, 1.44, 20.6], [4.44, 2.28, 21.48], [2.96, 3.3, 22.38], [4.44, 1.11, 22.97], [2.95, 9.1, 23.7], [4.46, 4.02, 24.72], [2.96, 6.3, 6.75], [4.43, 6.8, 7.72], [2.96, 8.0, 8.51], [4.44, 5.59, 9.09], [2.95, 4.55, 9.97], [4.44, 8.33, 10.86], [2.96, 6.04, 11.38], [4.44, 6.88, 12.28], [2.96, 7.78, 13.18], [4.44, 5.49, 13.68], [2.96, 4.59, 14.57], [4.44, 8.28, 15.47], [2.96, 5.98, 15.97], [4.44, 6.88, 16.87], [2.96, 7.78, 17.77], [4.44, 5.49, 18.26], [2.96, 4.59, 19.16], [4.44, 8.32, 20.08], [2.96, 6.02, 20.59], [4.44, 6.87, 21.47], [2.95, 7.89, 22.35], [4.43, 5.7, 22.95], [2.97, 4.52, 23.74], [4.42, 8.54, 24.7], [5.91, 1.71, 6.75], [7.39, 2.21, 7.72], [5.92, 3.41, 8.51], [7.39, 1.0, 9.09], [5.91, 9.14, 9.97], [7.39, 3.74, 10.86], [5.92, 1.45, 11.38], [7.39, 2.29, 12.28], [5.91, 3.19, 13.18], [7.39, 0.9, 13.68], [5.91, 0.0, 14.57], [7.39, 3.69, 15.47], [5.91, 1.4, 15.97], [7.39, 2.29, 16.87], [5.91, 3.19, 17.77], [7.39, 0.9, 18.26], [5.91, 0.0, 19.16], [7.39, 3.73, 20.07], [5.91, 1.43, 20.6], [7.39, 2.27, 21.47], [5.92, 3.31, 22.35], [7.39, 1.1, 22.93], [5.9, 9.1, 23.74], [7.39, 4.03, 24.72], [5.91, 6.3, 6.75], [7.39, 6.8, 7.72], [5.92, 8.0, 8.51], [7.39, 5.59, 9.09], [5.91, 4.55, 9.97], [7.39, 8.33, 10.86], [5.92, 6.04, 11.38], [7.39, 6.88, 12.28], [5.91, 7.78, 13.18], [7.39, 5.49, 13.68], [5.91, 4.59, 14.57], [7.39, 8.28, 15.47], [5.91, 5.98, 15.97], [7.39, 6.88, 16.87], [5.91, 7.78, 17.77], [7.39, 5.49, 18.26], [5.91, 4.59, 19.16], [7.39, 8.32, 20.08], [5.91, 6.02, 20.6], [7.39, 6.87, 21.47], [5.92, 7.89, 22.38], [7.41, 5.7, 22.94], [5.92, 4.53, 23.7], [7.4, 8.66, 24.74], [4.39, 7.14, 44.37], [5.27, 0.72, 44.32], [5.29, 0.73, 41.56], [7.94, 8.98, 41.57], [6.17, 3.47, 38.76], [5.28, 0.72, 38.76], [5.28, 0.72, 35.95], [2.62, 1.64, 35.95], [6.17, 3.47, 33.14], [5.28, 0.72, 33.14], [5.28, 0.74, 30.3], [6.17, 3.47, 30.35], [6.15, 3.48, 27.26], [5.28, 0.81, 27.53], [6.16, 3.47, 44.37], [7.05, 6.22, 44.32], [7.06, 6.23, 41.56], [0.84, 5.31, 41.57], [7.94, 8.98, 38.76], [7.05, 6.22, 38.76], [7.05, 6.22, 35.95], [4.39, 7.14, 35.95], [7.94, 8.98, 33.14], [7.05, 6.22, 33.14], [7.04, 6.21, 30.3], [7.93, 8.95, 30.36], [7.98, 8.88, 27.45], [7.03, 6.19, 27.53], [0.84, 5.31, 44.37], [1.72, 8.06, 44.32], [1.74, 8.07, 41.56], [4.39, 7.14, 41.57], [2.62, 1.64, 38.76], [1.73, 8.06, 38.76], [1.73, 8.06, 35.95], [7.94, 8.98, 35.95], [2.62, 1.64, 33.14], [1.73, 8.06, 33.14], [1.74, 8.04, 30.37], [2.62, 1.65, 30.33], [2.6, 1.68, 27.42], [1.76, 8.0, 27.74], [2.62, 1.64, 44.37], [3.5, 4.39, 44.32], [3.51, 4.4, 41.56], [6.16, 3.47, 41.57], [4.39, 7.14, 38.76], [3.5, 4.39, 38.76], [3.5, 4.39, 35.95], [0.84, 5.31, 35.95], [4.39, 7.14, 33.14], [3.5, 4.39, 33.14], [3.52, 4.41, 30.34], [4.42, 7.18, 30.35], [4.39, 7.24, 27.29], [3.47, 4.45, 27.68], [7.94, 8.98, 44.37], [8.82, 2.55, 44.32], [8.84, 2.56, 41.56], [2.62, 1.64, 41.57], [0.84, 5.31, 38.76], [8.83, 2.55, 38.76], [8.83, 2.55, 35.95], [6.17, 3.47, 35.95], [0.84, 5.31, 33.14], [8.83, 2.55, 33.14], [8.81, 2.52, 30.32], [0.82, 5.28, 30.35], [0.83, 5.19, 27.46], [8.84, 2.43, 27.6]], "largest_force_eV_per_A": 0.037}, "notes_on_the_results": {"warnings": ["The slab of TiO₂ carries a field, by which its levels are put 0.12 eV lower at the interface than in its middle. The values are less sure for that."]}, "run_times": ["structure search with the learned potential PET-MAD and D3 (214 atoms): 248 s on 16 vCPUs (Intel Xeon).", "r²SCAN+rVV10 potentials and edges of a bulk crystal in our DFT code, 2 runs (2 to 6 atoms): 4 to 6 s each on 16 vCPUs (AMD EPYC, Intel Xeon).", "HSE06 band edges of a bulk crystal in our DFT code, 2 runs (2 to 6 atoms): 4 to 6 s each on 16 vCPUs (AMD EPYC).", "r²SCAN+rVV10 relaxation of a slab in our DFT code, 3 runs (70 to 214 atoms): 30 to 501 s each on 16 vCPUs (AMD EPYC, Intel Xeon).", "r²SCAN+rVV10 single point of a slab in our DFT code, 3 runs (70 to 214 atoms): 53 to 299 s each on 16 vCPUs (AMD EPYC, Intel Xeon)."]}